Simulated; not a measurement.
{"material": "amorphous Si₆₃Ta₃₇ oxynitride with 12% N", "family": "silicate, aluminate and oxynitride glasses", "design": {"Al": 0, "Mg": 0, "Sr": 0, "La": 0, "Y": 0, "Sc": 0, "Ta": 37, "Ti": 0, "nitrogen": 12}, "nominal_atomic_percent": {"Si": 20.58, "Ta": 12.09, "O": 59.25, "N": 8.08}, "method": "One small cell of this glass, which a learned potential quenched from the melt. r²SCAN in the DFT code relaxed the atoms without spin, in a cell whose volume the potential had set, and HSE06 was run on the result. A gap lies between a cell's highest filled and lowest empty levels at Γ, so tail and defect states count. The formation energy is from the elements' crystals and O₂ and N₂ molecules, with no correction. The quench is many orders of magnitude faster than any real melt's, and the glass has no hydrogen or pores, so a deposited film may be denser or lighter. This composition may crystallise, unmix or lose nitrogen when it is really melted.", "check_against_measurements": "None of these values has been checked against measurements.", "atoms_in_the_cell": {"N": 7, "O": 46, "Si": 17, "Ta": 9}, "shows_crystalline_order": false, "formation_energy_ev_per_atom": -2.637, "r2scan_gap_ev": 3.205, "hse06_gap_ev": 4.157, "relaxation": {"converged": true, "steps": 10, "energy_change_ev": -0.224, "largest_force_left_ev_per_angstrom": 0.047}, "structure_from_the_learned_potential": {"cubic_cell_side_angstrom": 10.661, "positions_angstrom": {"N": [[7.67, 3.984, 8.36], [10.55, 3.627, 7.471], [10.401, 8.986, 7.717], [1.333, 5.712, 5.481], [8.012, 3.673, 5.944], [9.928, 0.817, 1.735], [3.669, 4.003, 3.861]], "O": [[0.892, 5.199, 3.005], [2.286, 8.067, 10.314], [7.75, 9.872, 7.973], [6.414, 3.627, 3.804], [3.26, 7.529, 7.91], [8.753, 1.6, 7.634], [8.426, 1.876, 3.911], [1.247, 6.097, 8.753], [0.484, 10.564, 4.23], [4.322, 9.47, 9.383], [4.775, 1.72, 4.775], [6.078, 5.614, 6.273], [3.531, 5.781, 9.92], [8.433, 9.434, 3.164], [5.946, 6.621, 10.468], [4.947, 2.168, 2.214], [3.923, 2.171, 10.441], [5.09, 4.329, 0.743], [2.227, 3.152, 6.335], [8.083, 5.212, 0.3], [2.395, 0.041, 10.527], [0.293, 8.176, 5.212], [2.361, 9.63, 6.505], [4.969, 7.899, 3.8], [7.668, 7.933, 6.177], [3.928, 9.096, 1.454], [0.553, 2.956, 3.904], [6.577, 2.397, 0.097], [9.955, 7.296, 2.878], [7.457, 7.011, 3.805], [5.179, 8.571, 6.304], [1.332, 2.266, 0.527], [5.48, 3.065, 6.94], [7.87, 7.656, 1.316], [2.406, 7.801, 3.212], [10.047, 3.561, 1.5], [8.976, 4.455, 3.623], [8.229, 7.382, 9.423], [1.968, 2.105, 8.732], [4.134, 6.511, 1.737], [6.746, 0.843, 6.133], [9.497, 2.385, 10.113], [9.115, 10.476, 5.73], [0.634, 1.086, 6.769], [4.416, 0.572, 7.211], [9.418, 6.318, 7.192]], "Si": [[5.304, 1.555, 6.294], [2.595, 6.897, 9.218], [3.922, 7.876, 2.57], [10.393, 4.043, 2.975], [7.535, 6.748, 0.052], [4.664, 5.825, 0.399], [3.27, 9.348, 10.629], [10.412, 2.097, 0.825], [4.93, 2.916, 3.67], [5.083, 2.729, 0.725], [8.421, 7.848, 2.813], [8.893, 3.17, 7.31], [8.078, 0.339, 6.861], [1.183, 2.438, 7.38], [6.656, 4.196, 6.865], [2.421, 1.629, 10.204], [7.938, 3.371, 4.285]], "Ta": [[0.463, 9.922, 6.19], [9.495, 0.33, 3.461], [2.024, 4.01, 4.65], [8.719, 8.19, 7.776], [6.206, 7.256, 5.241], [0.375, 5.539, 7.189], [7.994, 3.499, 10.184], [0.868, 7.024, 3.916], [3.954, 9.332, 7.447]]}}, "structure_relaxed_by_dft": {"cubic_cell_side_angstrom": 10.661, "positions_angstrom": {"N": [[7.641, 3.975, 8.353], [10.536, 3.615, 7.465], [10.377, 9.012, 7.662], [1.339, 5.748, 5.495], [7.982, 3.623, 5.967], [9.921, 0.759, 1.698], [3.702, 4.078, 3.929]], "O": [[0.937, 5.141, 3.056], [2.287, 8.059, 10.323], [7.701, 9.847, 7.933], [6.447, 3.652, 3.805], [3.232, 7.565, 7.899], [8.755, 1.578, 7.664], [8.463, 1.891, 3.884], [1.26, 6.085, 8.745], [0.434, 10.559, 4.193], [4.257, 9.5, 9.36], [4.768, 1.774, 4.778], [6.098, 5.629, 6.299], [3.562, 5.806, 9.875], [8.427, 9.342, 3.211], [5.981, 6.669, 10.402], [4.906, 2.251, 2.226], [3.882, 2.188, 10.464], [5.155, 4.361, 0.652], [2.252, 3.209, 6.396], [8.065, 5.193, 0.287], [2.363, 0.043, 10.586], [0.347, 8.2, 5.172], [2.339, 9.642, 6.505], [4.947, 7.889, 3.814], [7.703, 7.949, 6.109], [3.935, 9.094, 1.446], [0.637, 2.891, 3.912], [6.543, 2.372, 0.112], [9.936, 7.194, 2.91], [7.401, 6.938, 3.795], [5.201, 8.545, 6.348], [1.293, 2.292, 0.536], [5.444, 3.096, 6.948], [7.875, 7.619, 1.33], [2.409, 7.744, 3.155], [9.999, 3.508, 1.584], [9.058, 4.447, 3.738], [8.335, 7.395, 9.443], [1.946, 2.05, 8.745], [4.203, 6.518, 1.707], [6.739, 0.897, 6.138], [9.447, 2.433, 10.149], [9.1, 10.503, 5.725], [0.667, 1.107, 6.711], [4.399, 0.582, 7.18], [9.466, 6.339, 7.142]], "Si": [[5.288, 1.58, 6.297], [2.588, 6.913, 9.205], [3.94, 7.869, 2.555], [10.439, 3.986, 3.038], [7.572, 6.75, 0.034], [4.705, 5.865, 0.341], [3.248, 9.351, 10.635], [10.38, 2.089, 0.85], [4.945, 2.976, 3.69], [5.059, 2.757, 0.719], [8.416, 7.775, 2.837], [8.884, 3.144, 7.327], [8.061, 0.346, 6.856], [1.197, 2.437, 7.378], [6.644, 4.186, 6.869], [2.388, 1.619, 10.234], [7.967, 3.361, 4.297]], "Ta": [[0.449, 9.953, 6.122], [9.451, 0.288, 3.416], [2.043, 4.024, 4.672], [8.724, 8.217, 7.766], [6.217, 7.269, 5.261], [0.392, 5.522, 7.18], [7.923, 3.496, 10.175], [0.88, 7.006, 3.92], [3.929, 9.349, 7.433]]}}, "run_times": ["a learned potential's quench at 7 K/ps in LAMMPS, 4 melts to a run, 4 runs (398 to 401 atoms): 3,305 to 4,021 s each on 4 vCPUs (AMD EPYC).", "a learned potential's quench of 6 small cells in LAMMPS (80 atoms): 174 s on 4 vCPUs (AMD EPYC).", "r²SCAN relaxation, 6 runs (79 to 80 atoms): 81 to 176 s each on 16 vCPUs (Intel Xeon).", "r²SCAN single point, 6 runs (79 to 80 atoms): 7 to 25 s each on 16 vCPUs (Intel Xeon).", "HSE06 single point, 6 runs (79 to 80 atoms): 20 to 44 s each on 16 vCPUs (Intel Xeon)."]}